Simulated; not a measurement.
{"formula": "Sr3In2", "space_group": "C2/c", "property": "Bader charges", "method": {"name": "r²SCAN, with Bader's analysis of the density", "program": "our DFT code", "known_error": "In our tests on over 100 crystals, our DFT code's and VASP's mean charges of an element differed by 0.01 e in the median, and by about 0.3 e at most, in perchlorates, where our DFT code's match a calculation with all the electrons."}, "notes": ["A Bader charge is not an oxidation state: in a salt it's usually smaller, and in an alloy it also counts how the atoms share the space.", "Our own script averages the atoms' charges, and gives any maximum of the density on a bond between two like atoms of a non-metal or metalloid to those atoms.", "Electrons between the atoms, as in an electride, count as an atom's unless the density has a maximum there."], "values": {"mean_charges_e": {"Sr": 1.23, "In": -1.85}, "mean_basin_volumes_Å3": {"Sr": 24.8, "In": 55.3}}, "structure": {"cell": {"a": 9.345, "b": 9.085, "c": 9.253, "beta": 109.53}, "sites": [["Sr", "4e", 0, 0.1768, 0.25], ["Sr", "8f", 0.2037, 0.4563, 0.9712], ["In", "8f", 0.0975, 0.2107, 0.6554]], "relaxed_in": "r²SCAN", "starting_structure": "a guess, made by putting other elements into another crystal's structure, and relaxing or resizing it with learned potentials"}, "ground_state": {"method": "r²SCAN", "program": "our DFT code", "energy_above_hull_meV_per_atom": 0, "magnetic_order": "none"}, "run_times": {"this_property": ["Our DFT code, r²SCAN single point with Bader charges (10 atoms, 300 k-points): 16 s on 16 vCPUs (AMD EPYC)."]}}